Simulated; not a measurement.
{"formula": "Cs3TiOF5", "space_group": "I4mm", "property": "Bader charges", "method": {"name": "r²SCAN, with Bader's analysis of the density", "program": "our DFT code", "known_error": "In our tests on over 100 crystals, our DFT code's and VASP's mean charges of an element differed by 0.01 e in the median, and by about 0.3 e at most, in perchlorates, where our DFT code's match a calculation with all the electrons."}, "notes": ["A Bader charge is not an oxidation state: in a salt it's usually smaller, and in an alloy it also counts how the atoms share the space.", "Our own script averages the atoms' charges, and gives any maximum of the density on a bond between two like atoms of a non-metal or metalloid to those atoms.", "The remaining notes are on the crystal's structure and ground state.", "In a wide-gap oxide of Ti, V, Nb, Ta, Mo or W, the gap in r²SCAN is typically 0 to 15% below the measured edge of absorption, by our tests."], "structure": {"cell": {"a": 6.687, "c": 9.525}, "sites": [["Cs", "2a", 0, 0, 0], ["Cs", "4b", 0, 0.5, 0.2444], ["Ti", "2a", 0, 0, 0.4866], ["O", "2a", 0, 0, 0.3078], ["F", "2a", 0, 0, 0.7076], ["F", "8c", 0.2033, 0.2033, 0.511]], "relaxed_in": "r²SCAN", "starting_structure": "a guess, made by putting other elements into another crystal's structure, and relaxing or resizing it with learned potentials"}, "values": {"mean_charges_e": {"Cs": 0.92, "Ti": 2.4, "O": -1.12, "F": -0.81}, "mean_basin_volumes_Å3": {"Cs": 35.5, "Ti": 6.8, "O": 18.5, "F": 16.2}}, "ground_state": {"method": "r²SCAN", "program": "our DFT code", "energy_above_hull_meV_per_atom": 0, "magnetic_order": "none"}, "run_times": {"this_property": ["Our DFT code, r²SCAN single point with Bader charges (10 atoms, 200 k-points): 20 s on 4 vCPUs (Intel Xeon)."]}}